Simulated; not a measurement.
{"formula": "Cs3Ga2S4", "space_group": "C2/c", "property": "orbital make-up of the electronic states", "method": {"name": "r²SCAN+rVV10, with Löwdin's projections of the states", "program": "our DFT code", "known_error": "In our tests on 61 crystals, our DFT code and VASP agreed within 0.05 eV on a centre and 1 point on a share nine times in ten, but another choice of orbitals often changes a share by 10 to 60% of itself, and typically moves a centre by 0.1 eV, or by 0.3 for an early metal's d and 0.7 for a metal's p."}, "notes": ["Our DFT code projects the states on free atoms' orbitals, made orthogonal by Löwdin's method, and our own script averages over energy, so counts and shares are approximate.", "A shell's centre is the mean energy of the middle 80% of its filled states, over all its element's atoms, and its marks are the means around their 10% and 90% points. Its count includes its share of the bonds, so a formally empty shell has one too.", "Energies are from the Fermi level, and states are counted down to −17 eV. A shell may have gaps between its marks, so its centre is a mean and needn't be a level. Weight in a distant band can pull a mark far out, and the centre too.", "Densities of states are of both spins, and are converged to about 5%, except beside narrow peaks and in dips. Those at the Fermi level are averaged over about 0.1 eV, so beside a steep edge they take in its tail.", "The empty d shell of Cs isn't projected on, though those of Ca, Sr and Ba are. So the other atoms' figures take in part of that weight, and can read up to about a fifth higher than they would beside one of those three.", "The rest of the states lies in shells that aren't named, such as most elements' outer s, or in no orbital, as between the atoms. Most metals' empty p shells aren't projected on, so their neighbours' counts and shares take in part of that weight.", "These states are calculated without spin–orbit coupling, which would split Cs 5p."], "structure": {"cell": {"a": 14.186, "b": 10.799, "c": 7.674, "beta": 99.68}, "sites": [["Cs", "4e", 0, 0.1018, 0.25], ["Cs", "8f", 0.1253, 0.3627, 0.5682], ["Ga", "8f", 0.2113, 0.1171, 0.94], ["S", "8f", 0.1324, 0.2999, 0.01], ["S", "8f", 0.1874, 0.0441, 0.6315]], "relaxed_in": "r²SCAN+rVV10", "starting_structure": "a guess, made by putting other elements into a known structure and scaling its cell"}, "values": {"filled_shells": {"Cs 5p": {"electrons_per_atom": 5.9, "centre_eV": -10.15, "lower_mark_eV": -10.5, "upper_mark_eV": -9.8}, "Ga 4s": {"electrons_per_atom": 1.2, "centre_eV": -7.6, "lower_mark_eV": -14.6, "upper_mark_eV": -0.6}, "Ga 4p": {"electrons_per_atom": 1.7, "centre_eV": null, "lower_mark_eV": null, "upper_mark_eV": -3.4}, "S 3p": {"electrons_per_atom": 4.9, "centre_eV": -3.78, "lower_mark_eV": -6.6, "upper_mark_eV": -2.7}}, "states_at_the_fermi_level_per_eV_per_atom": 0.18, "mean_states_per_eV_per_atom_in_ranges_from_the_fermi_level": {"−1.5 to 0 eV": 0.074, "−0.3 to 0 eV": 0.22, "0 to 0.3 eV": 0.16, "0 to 1.5 eV": 0.2}, "shares_at_the_fermi_level_percent": {"Ga 4s": 37, "S 3p": 35, "Ga 4p": 11, "the rest": 18}, "states_at_the_fermi_level_per_eV_per_atom_of_its_element": {"Ga 4s": 0.3, "Ga 4p": 0.087, "S 3p": 0.14}}, "ground_state": {"method": "r²SCAN+rVV10", "program": "our DFT code", "energy_above_hull_meV_per_atom": 154, "magnetic_order": "none"}, "notes_on_the_results": {"notes": ["Part of Ga 4p lies far down, among the s bands, which pull its lower mark down to −14.0 eV, and can pull its centre too, which comes out at −7.47 eV, so neither is given as a value.", "Within 1.5 eV of the Fermi level the density of states, per eV and atom and averaged over about 0.1 eV, is highest (0.43) at the upper end of that range. Unaveraged, it is under 0.002, as in a gap or a very light band, from about −2.58 to −0.83 eV."]}, "run_times": {"this_property": ["Our DFT code, r²SCAN+rVV10 single point with density of states (18 atoms, 80 k-points, 576-point k-mesh for the density of states): 2.3 min on 16 vCPUs (Intel Xeon)."]}}